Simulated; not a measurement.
{"title": "Ordered monolayers of R–PO(OH)₂ (R = undecyl) on bare wurtzite ZnO(10-10)", "method": "Plane-wave PAW DFT in VASP 6.6.1, at 0 K with no vibrations. rev-vdW-DF2 relaxed the structures, and r²SCAN+rVV10, optB88-vdW and BEEF-vdW are single points on those. The three vdW-DFs use VASP's recommended PAW datasets at 500 eV, and r²SCAN+rVV10 harder ones at 600 eV. The single points have real-space projectors, a dipole correction and on a metal a finer mesh of k-points than the relaxations. Smearing is Gaussian, of 0.15 eV on a metal and otherwise 0.03, and energies are extrapolated to none. At each density, rigid molecules with extended chains were packed from random starts, the learned potential PET-MAD-S with D3 relaxed and varied the best of those, and DFT relaxed the lowest few. The free molecule is the lowest of up to four conformers, with its chain extended. A second search on the potential began from the lowest arrangements of the heads and their protons that it had found with ethyl tails.", "known_errors": "This kind of calculation missed our marks against measured monolayers, each of which was compared at its measured density, or else at the one with the lowest energy per molecule. For 33 layers the change of work function was off by 0.5 to 0.6 eV (69 to 87%, by the functional), mostly too negative, which is about as poor as guessing one value. Only 8 of those were measured from a clean face, and there rev-vdW-DF2 was off by 0.4 eV (56%). The tilts of 22 were off by 23° (109%), mostly too large. The thicknesses of 13 were off by 18%, and the densities of 18 by 19%, both mostly too small. The energies are unchecked. A second, harder search of 55 random layers found a packing over 0.1 eV lower for 3 of them, by up to 0.3 eV (16%). It moved their changes of work function, which depend strongly on the packing, by about 0.14 eV (12%) on average, and by up to 1.6 eV. Finer k-points moved 16 layers' energies by at most 0.02 eV (0.3% on average). The layer is a perfect crystal with at most three molecules in its cell, on a flat face. So small a cell can space the heads unevenly, which overstates a layer's crowding. A real layer has disordered chains, domains and pinholes, and may rebuild the face, as thiolates do on Cu, Ag and Au by binding adatoms. The search started from the stated form of the head, with acidic protons free to move, so another form may be lower. No barrier to forming the layer, or to its falling apart, was calculated. The energies leave out the entropy that a gas loses on binding, and any solvent, so they don't by themselves say which density forms. ", "face": {"name": "bare wurtzite ZnO(10-10)", "made": "The slab was cut from the bulk crystal, with 4 bilayers, of which the lowest 2 are held. Its back is bare and relaxed. It keeps the lattice constants of r²SCAN+rVV10, and was relaxed again in each layer's own cell."}, "molecule": {"formula": "C₁₁H₂₅O₃P", "smiles": "OP(=O)(O)CCCCCCCCCCC", "R": "undecyl"}, "equation": "R–PO(OH)₂ → RPO₃H* + H*", "notation": "* marks what is on the face, and a negative energy is downhill from the clean face and the gas. The H* is on one of the face's anions. A tilt is from the face's normal, and the thickness runs from the clean face's highest atom to each molecule's highest, both other than H, and is averaged over the cell's molecules. The change of work function is that of the vacuum level over the face, against that under the slab. It leaves out band bending.", "layers": [{"molecules_per_nm²": 3.98, "area_per_molecule_Å²": 25.1, "molecules_in_the_cell": 2, "k_points": "2×3", "energy_of_the_equation_per_molecule_eV": {"rev-vdW-DF2": -3.68, "r²SCAN+rVV10": -3.98, "optB88-vdW": -4.2, "BEEF-vdW": -3.14}, "energy_per_area_in_rev-vdW-DF2_eV_per_nm²": -14.7, "change_of_work_function_eV": {"rev-vdW-DF2": -0.28, "r²SCAN+rVV10": -0.17, "optB88-vdW": -0.27, "BEEF-vdW": -0.14}, "tilt_of_each_tail_degrees": [45, 46], "thickness_Å": 13.2, "gauche_bonds_within_the_cell's_tails": 0, "each_molecule's_bonds_to_the_face_Å": ["O–Zn 1.93", "O–Zn 1.93, O–Zn 1.94"], "packings_relaxed_with_the_potential": 476, "DFT's_other_packings_above_it_eV_per_molecule": [0.04, 0.11], "doubts": ["Some of these results are doubtful; see the notes after them."], "notes_on_the_results": {"doubts": ["A proton has passed between the cell's heads, which hold 0 and 2 acidic H, so the equation gives only their average form."]}}, {"molecules_per_nm²": 2.98, "area_per_molecule_Å²": 33.5, "molecules_in_the_cell": 1, "k_points": "3×3", "energy_of_the_equation_per_molecule_eV": {"rev-vdW-DF2": -3.96, "r²SCAN+rVV10": -4.24, "optB88-vdW": -4.45, "BEEF-vdW": -3.52}, "energy_per_area_in_rev-vdW-DF2_eV_per_nm²": -11.8, "change_of_work_function_eV": {"rev-vdW-DF2": -0.59, "r²SCAN+rVV10": -0.5, "optB88-vdW": -0.59, "BEEF-vdW": -0.48}, "tilt_of_each_tail_degrees": [58], "thickness_Å": 10.7, "gauche_bonds_within_the_cell's_tails": 0, "each_molecule's_bonds_to_the_face_Å": ["O–Zn 1.93, O–Zn 1.99"], "packings_relaxed_with_the_potential": 240, "DFT's_other_packings_above_it_eV_per_molecule": [0.0, 0.09]}, {"molecules_per_nm²": 2.39, "area_per_molecule_Å²": 41.9, "molecules_in_the_cell": 2, "k_points": "2×2", "energy_of_the_equation_per_molecule_eV": {"rev-vdW-DF2": -3.98, "r²SCAN+rVV10": -4.27, "optB88-vdW": -4.43, "BEEF-vdW": -3.66}, "energy_per_area_in_rev-vdW-DF2_eV_per_nm²": -9.5, "change_of_work_function_eV": {"rev-vdW-DF2": -0.15, "r²SCAN+rVV10": -0.06, "optB88-vdW": -0.14, "BEEF-vdW": -0.03}, "tilt_of_each_tail_degrees": [63, 63], "thickness_Å": 9.5, "gauche_bonds_within_the_cell's_tails": 0, "each_molecule's_bonds_to_the_face_Å": ["O–Zn 1.92, O–Zn 1.96", "O–Zn 1.92, O–Zn 1.95"], "packings_relaxed_with_the_potential": 479, "DFT's_other_packings_above_it_eV_per_molecule": [0.01, 0.09], "notes_on_the_results": {"doubts": ["Protons moved as it relaxed. In each cell the molecules have given 3 to the face, where by the equation they give 2. The values are of the relaxed structure."]}}], "between_the_densities": {"molecules_per_nm²_with_the_lowest_energy_per_molecule": {"rev-vdW-DF2": 2.39, "r²SCAN+rVV10": 2.39, "optB88-vdW": 2.98, "BEEF-vdW": 2.39}, "one_density_is_within_0.05_eV_of_the_lowest_in_every_method": true, "energy_of_each_added_molecule_eV": {"from 2.39 to 2.98 per nm²": {"rev-vdW-DF2": -3.9, "r²SCAN+rVV10": -4.1, "optB88-vdW": -4.5, "BEEF-vdW": -3.0}, "from 2.98 to 3.98 per nm²": {"rev-vdW-DF2": -2.9, "r²SCAN+rVV10": -3.2, "optB88-vdW": -3.4, "BEEF-vdW": -2.0}}, "note": "An added molecule's energy is a small difference between two layers, which magnifies their errors several times."}, "structure_of_one_layer": {"molecules_per_nm²": 3.98, "cell_Å": [[9.677, 0.0, 0.0], [0.0, 5.196, 0.0], [0.0, 0.0, 48.0]], "atoms_Å": ["Zn 1.61 0.16 1.34 held", "O 1.61 1.97 1.00 held", "Zn 3.22 2.58 1.82 held", "O 3.22 4.54 1.96 held", "Zn -0.00 5.18 3.88 held", "O 0.00 1.94 3.77 held", "Zn 1.62 2.56 4.68 held", "O 1.61 4.53 4.76 held", "Zn 1.64 5.16 6.64", "O 1.63 1.94 6.59", "Zn -0.01 2.52 7.55", "O -0.01 4.51 7.53", "Zn 3.26 5.14 9.53", "O 9.65 1.91 9.43", "Zn 1.59 2.47 10.42", "O 1.57 4.48 10.37", "Zn 4.83 0.16 1.34 held", "O 4.84 1.97 1.00 held", "Zn 6.45 2.58 1.82 held", "O 6.45 4.54 1.96 held", "Zn 3.22 5.18 3.88 held", "O 3.23 1.94 3.77 held", "Zn 4.84 2.56 4.68 held", "O 4.84 4.53 4.76 held", "Zn 4.85 5.15 6.67", "O 4.85 1.94 6.61", "Zn 3.24 2.54 7.59", "O 3.22 4.54 7.64", "Zn 6.40 5.15 9.59", "O 3.24 1.93 9.49", "Zn 4.87 2.54 10.45", "O 4.82 4.49 10.48", "Zn 8.06 0.16 1.34 held", "O 8.06 1.97 1.00 held", "Zn 9.68 2.58 1.82 held", "O 9.67 4.54 1.96 held", "Zn 6.45 5.18 3.88 held", "O 6.45 1.94 3.77 held", "Zn 8.07 2.56 4.68 held", "O 8.06 4.53 4.76 held", "Zn 8.02 5.16 6.64", "O 8.05 1.94 6.58", "Zn 6.47 2.55 7.60", "O 6.45 4.54 7.67", "Zn -0.04 5.14 9.36", "O 6.51 1.93 9.48", "Zn 8.06 2.44 10.58", "O 8.09 4.47 10.44", "O 3.42 1.86 13.91", "P 4.73 1.19 13.35", "O 5.38 1.99 12.23", "O 4.39 -0.26 12.88", "C 5.79 1.14 14.78", "C 6.10 2.53 15.35", "C 6.83 2.46 16.70", "C 7.20 3.83 17.26", "C 8.05 3.74 18.53", "C 8.51 5.10 19.05", "C 9.42 4.99 20.27", "C 9.92 6.34 20.79", "C 10.83 6.23 22.00", "C 11.32 7.59 22.52", "C 12.21 7.47 23.76", "H 4.64 -0.46 11.84", "H 6.72 0.61 14.48", "H 5.28 0.50 15.53", "H 6.72 3.09 14.62", "H 5.16 3.10 15.47", "H 6.20 1.91 17.43", "H 7.75 1.86 16.59", "H 6.27 4.41 17.47", "H 7.75 4.40 16.49", "H 7.48 3.21 19.32", "H 8.94 3.12 18.32", "H 7.63 5.73 19.30", "H 9.04 5.64 18.24", "H 10.29 4.35 20.02", "H 8.89 4.46 21.09", "H 9.05 6.98 21.03", "H 10.46 6.87 19.97", "H 10.30 5.70 22.82", "H 11.71 5.60 21.75", "H 11.86 8.11 21.72", "H 10.44 8.22 22.76", "H 13.10 6.85 23.55", "H 11.67 7.00 24.60", "H 12.57 8.46 24.09", "O 9.71 -0.13 12.38", "P 9.78 1.33 12.85", "O 8.53 2.12 12.42", "O 11.10 1.99 12.29", "C 9.99 1.37 14.64", "C 10.36 2.73 15.24", "C 11.21 2.58 16.50", "C 11.75 3.91 17.03", "C 12.69 3.75 18.23", "C 13.21 5.07 18.78", "C 14.12 4.92 20.00", "C 14.62 6.25 20.55", "C 15.52 6.11 21.78", "C 16.01 7.45 22.32", "C 16.91 7.32 23.55", "H 12.32 1.94 13.25", "H 10.80 0.64 14.83", "H 9.08 0.94 15.10", "H 10.93 3.32 14.50", "H 9.45 3.32 15.45", "H 10.63 2.07 17.30", "H 12.07 1.92 16.27", "H 10.92 4.58 17.31", "H 12.30 4.42 16.21", "H 12.16 3.20 19.04", "H 13.55 3.11 17.94", "H 12.35 5.72 19.05", "H 13.74 5.62 17.98", "H 14.99 4.29 19.73", "H 13.59 4.37 20.79", "H 13.75 6.89 20.80", "H 15.17 6.80 19.76", "H 14.96 5.58 22.58", "H 16.39 5.47 21.54", "H 16.56 7.98 21.52", "H 15.14 8.10 22.56", "H 17.79 6.69 23.34", "H 16.36 6.84 24.39", "H 17.27 8.29 23.91", "H 8.45 4.74 11.35", "H 10.91 4.73 11.31"]}, "run_times": ["rev-vdW-DF2 relaxation of a molecule in VASP, with the learned potential PET-MAD-S choosing the steps, 4 runs (40 atoms): 436 to 760 s each on 32 vCPUs (AMD EPYC).", "single points of a molecule in VASP, in rev-vdW-DF2, optB88-vdW, BEEF-vdW (40 atoms): 299 s on 32 vCPUs (Intel Xeon).", "single points of a molecule in VASP, in r²SCAN+rVV10 (40 atoms): 511 s on 32 vCPUs (AMD EPYC).", "search over packings with the learned potential PET-MAD-S and D3, 20 runs (74 to 160 atoms): 765 to 2,257 s each on 32 vCPUs (AMD EPYC, Intel Xeon).", "rev-vdW-DF2 relaxation in VASP, with the learned potential PET-MAD-S choosing the steps, 12 runs (72 to 160 atoms): 443 to 2,045 s each on 32 vCPUs (AMD EPYC).", "rev-vdW-DF2 relaxation in VASP, with the learned potential PET-MAD-S choosing the steps, 5 runs (32 to 48 atoms): 388 to 769 s each on 16 vCPUs (AMD EPYC).", "single points in VASP, in rev-vdW-DF2, optB88-vdW, BEEF-vdW, 4 runs (72 to 160 atoms): 655 to 2,846 s each on 32 vCPUs (AMD EPYC).", "single points in VASP, in r²SCAN+rVV10, 6 runs (32 to 160 atoms): 829 to 3,874 s each on 32 vCPUs (AMD EPYC, Intel Xeon).", "single points in VASP, in rev-vdW-DF2, with spin, 3 runs (72 to 160 atoms): 376 to 1,218 s each on 32 vCPUs (AMD EPYC, Intel Xeon).", "single points in VASP, in rev-vdW-DF2, optB88-vdW, BEEF-vdW, 2 runs (32 to 48 atoms): 1,390 to 1,500 s each on 16 vCPUs (AMD EPYC).", "search over packings with the learned potential PET-MAD-S and D3, 10 runs (45 to 72 atoms): 221 to 521 s each on 16 vCPUs (AMD EPYC, Intel Xeon)."]}